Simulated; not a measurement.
{"reaction": "Mo(acac)3 + HI → Mo(acac)2I + Hacac", "what": "Protolysis in the gas: the I of HI takes the place of acac on Mo, and that leaves with its H.", "abbreviations": {"Hacac": "acetylacetone (enol), C5H8O2", "acac": "acetylacetonate, C5H7O2"}, "about": "One reaction of two uncharged molecules in the gas. The first is a precursor for atomic layer or chemical vapour deposition, a fragment of one or the product of its earlier exchanges, and the other a co-reactant, etchant, by-product or radical that it may meet. Such reactions run where doses overlap, and are only analogues of those on a surface. The reaction was listed by rule, so the same pair may react faster in another way, and its molecules may never have been made. Each is taken as a monomer, though some, such as BH3 and many of Al's, dimerise. Formulas show which atoms are joined, and no multiple bonds.", "method": {"program": "PySCF 2.15.1, in Gaussian basis sets with density fitting. Elements beyond Kr have scalar-relativistic core potentials, and lighter ones no relativity.", "search": "The learned potential OrbMol-v2 searched each molecule's shapes, conformers and spins. It sought the path from random guesses with the bonds half made, and by drawing the free molecules together, and followed each saddle down on both sides. Isomers of one complex are taken to interconvert freely.", "structures": "The lowest few forms of each molecule and the lowest path's saddles were relaxed in ωB97X-D3(BJ), in def2-TZVP with def2-SVP on C and H. So were that path's intermediates, and the reactants' complex and the deepest one where the potential binds them by over 34 kJ/mol, in one whole spin. That functional also gave the harmonic vibrations (by finite differences), the dipoles, the Mayer bond orders and the Hirshfeld charges, whose free atoms are spherical, spin-restricted Hartree–Fock ones.", "energies": "Single points on those structures in def2-TZVPD, with no counterpoise correction. ωB97M-V is the main method, and each molecule has the spin that is lowest in it. Open shells are unrestricted, and so is a singlet saddle, pair's complex or molecule with a partly filled d shell, where ωB97X-D3(BJ) finds that lower. Those states were tested for stability only in that functional, from which the others start. The d⁰ molecules of Cr, Ru and Os were tested too, unless a doubt says otherwise, but are taken as open shells only where all four functionals prefer that by 8 kJ/mol or more, since exact exchange favours it. Other singlet molecules are restricted and untested. r²SCAN has no exact exchange, and usually puts barriers too low. Spin–orbit coupling is left out, but for the levels of free O, OH and halogen atoms, which are from separate first-order PBE0 runs in our DFT code.", "thermal_terms": "Ideal gases at 1 bar, of rigid rotors with unscaled harmonic vibrations, each in one conformer. The entropy of modes under about 100 cm⁻¹ is damped by Grimme's formula. All the methods share these terms.", "rates": "Transition-state theory from the free reactants over each saddle, with Eckart's tunnelling. That is in series with their meeting, as hard spheres 5 Å across, and with the products' parting, by detailed balance with such a meeting (or for a single product, with its falling apart at kT/h). They're forward rates, in the limit of high pressure, with any complex in a steady state. An error of 10 kJ/mol changes one eightfold at 300 °C. The shared entropies' error can be tenfold too, and isn't in the spread."}, "known_errors": ["Against measurements on small molecules, ωB97M-V missed three of our five marks. Its reaction enthalpies are off by 7 kJ/mol on average (8%) in 27 cases with no transition metal, which passed, and by 20 (24%) in 14 with one, which missed. Its 16 rates of abstraction are off threefold on average, which passed. Its 12 other rates are off twentyfold, and their changes between like cases by 106%, which missed. The worst are its only two of transition metals: Ti(NMe2)4 with NH3 is ten million times too slow, for no known reason, and Fe(CO)4 with H2, which changes spin, 20,000 times too fast. Its 20 activation energies are off by 7 kJ/mol (42%), which missed. In that order CCSD(T), which lacks that Ti case, is off by 6%, 16%, elevenfold, eightfold and 21%. Four more cases have no calculated rate. Nearly all the rates are of silanes and germanes, and none is of Mo, W, Ru, Rh or Ir, nor of an exchange between centres, a silylation, an addition to an oxo or a transfer of O.", "In 47 random cases with a rate, most of them small, a separate search from other random starts gave one over ten times higher in 1 (2%), by 300,000 times, and over ten times lower in 2.", "DFT refines only the potential's lowest saddle for a stage, unless that fails. "], "molecules": {"Mo(acac)3": {"spin": "quartet", "reacting_bonds": ["Mo–O 2.08 Å, order 0.48; summed over that group's 2 donor atoms, 0.97"], "charges_e": ["Mo +0.62"], "dipole_D": 0.01, "symmetry_number": 6}, "HI": {"spin": "singlet", "reacting_bonds": ["H–I 1.61 Å, order 0.99"], "dipole_D": 0.51, "symmetry_number": 1}, "Mo(acac)2I": {"spin": "quartet", "reacting_bonds": ["Mo–I 2.62 Å, order 1.08"], "charges_e": ["Mo +0.59"], "dipole_D": 3.45, "symmetry_number": 2}, "Hacac": {"spin": "singlet", "reacting_bonds": ["H–O 1.01 Å, order 0.86"], "dipole_D": 3.23, "symmetry_number": 1}}, "reaction_enthalpy_at_298_K_kJ_mol": {"ωB97M-V": 68.4, "PW6B95-D3(BJ)": 55.4, "PBE0-D3(BJ)": 50.9, "r²SCAN-D4": 72.9, "range": "22.0 kJ/mol, 36% of their mean size", "signs": "agree"}, "of_which_zero_point_kJ_mol": 14.0, "reaction_entropy_at_298_K_J_mol_K": 44.2, "ωB97M-V_reaction_free_energy_at_1_bar_kJ_mol": {"100 °C": 51.6, "200 °C": 46.8, "300 °C": 42.3, "400 °C": 37.8}, "paths": [{"whole_spin": "quartet", "tries": 232, "path": "The lowest found. A lower one may exist.", "stages": [{"saddle_between": "the reactants' complex and the products' complex, by descents in DFT", "imaginary_mode_cm-1": "130i", "enthalpy_over_the_free_reactants_at_298_K_kJ_mol": {"ωB97M-V": 39.6, "PW6B95-D3(BJ)": 35.0, "PBE0-D3(BJ)": 31.0, "r²SCAN-D4": 41.2, "range": "10.2 kJ/mol, 28% of their mean size", "signs": "agree"}, "of_which_zero_point_kJ_mol": 17.5, "entropy_at_298_K_J_mol_K": -161.3, "parting": ["Mo–O 2.17 Å, order 0.36; summed over that group's 2 donor atoms, 0.54", "H–I 2.17 Å, order 0.29"], "forming": ["Mo–I 3.46 Å, order 0.33", "H–O 1.02 Å, order 0.76"], "charge_on_the_first_reactants_atoms_e": 0.35, "spin_on_them": 2.96, "structure_Å": "Mo 0.00 0.00 0.00; C -4.13 1.34 -0.03; H -4.23 1.54 -1.12; H -4.69 2.11 0.52; H -4.55 0.35 0.16; C -2.66 1.35 0.29; O -2.03 0.32 -0.09; C -2.09 2.47 0.93; H -2.77 3.29 1.19; C -0.74 2.66 1.20; C -0.26 3.95 1.81; H 0.36 4.48 1.07; H -1.09 4.60 2.12; H 0.38 3.73 2.68; O 0.20 1.81 0.95; C -1.31 -2.58 3.21; H -2.12 -1.92 3.56; H -0.45 -2.43 3.88; H -1.64 -3.63 3.27; C -0.91 -2.19 1.81; O -0.49 -0.98 1.71; C -1.02 -3.11 0.77; H -1.40 -4.10 1.01; C -0.64 -2.88 -0.57; C -0.78 -3.98 -1.59; H 0.20 -4.16 -2.06; H -1.17 -4.91 -1.16; H -1.46 -3.64 -2.39; O -0.17 -1.79 -1.02; C 4.03 -0.30 1.82; H 3.78 0.27 2.72; H 3.90 -1.37 2.04; H 5.07 -0.09 1.55; C 3.07 0.11 0.73; O 2.01 -0.53 0.63; C 3.41 1.24 -0.10; H 4.27 1.85 0.18; C 2.73 1.56 -1.24; C 3.01 2.77 -2.07; H 3.82 3.37 -1.64; H 3.26 2.47 -3.10; H 2.09 3.38 -2.13; O 1.76 0.76 -1.67; I -0.86 1.98 -2.70; H 1.13 1.21 -2.33"}], "lowest_complexes_found": [{"what": "the products' complex", "enthalpy_over_the_free_reactants_at_298_K_kJ_mol": {"ωB97M-V": -47.5, "PW6B95-D3(BJ)": -52.2, "PBE0-D3(BJ)": -59.0, "r²SCAN-D4": -43.0, "range": "16.0 kJ/mol, 32% of their mean size", "signs": "agree"}, "entropy_at_298_K_J_mol_K": -137.0, "parting": ["Mo–O 2.16 Å, order 0.24", "H–I 4.34 Å, order 0.00"], "forming": ["Mo–I 2.72 Å, order 0.93", "H–O 0.99 Å, order 0.89"], "charge_on_the_first_reactants_atoms_e": 0.22, "spin_on_them": 2.89}]}], "rates": {"°C": [100, 200, 300, 400], "log10_rate_constant_cm3_per_molecule_and_s": {"ωB97M-V": [-20.4, -19.1, -18.3, -17.7], "PW6B95-D3(BJ)": [-19.8, -18.6, -17.9, -17.3], "PBE0-D3(BJ)": [-19.2, -18.2, -17.5, -17.0], "r²SCAN-D4": [-20.7, -19.3, -18.4, -17.8], "range": [1.5, 1.1, 0.9, 0.8]}, "ωB97M-V_log10_chance_per_collision": [-10.8, -9.6, -8.7, -8.2], "ωB97M-V_limited_at_300_°C_by": "a saddle", "ωB97M-V_tunnelling_factor_at_the_highest_saddle": [1.0, 1.0, 1.0, 1.0]}, "run_times": ["search over shapes, conformers and spins, with the learned potential OrbMol-v2, 2 runs (30 to 43 atoms): 187 to 188 s each on 16 vCPUs (AMD EPYC, Intel Xeon).", "ωB97X-D3(BJ) relaxations and vibrations, and single points in four functionals, in PySCF (43 atoms): 56,734 s on 32 vCPUs (AMD EPYC).", "search over shapes, conformers and spins, with the learned potential OrbMol-v2, 2 runs (2 to 15 atoms): 7 to 67 s each on 4 vCPUs (AMD EPYC, Intel Xeon).", "ωB97X-D3(BJ) relaxations and vibrations, and single points in four functionals, in PySCF (2 atoms): 11 s on 4 vCPUs (AMD EPYC).", "ωB97X-D3(BJ) relaxations and vibrations, and single points in four functionals, in PySCF (30 atoms): 26,893 s on 16 vCPUs (AMD EPYC).", "ωB97X-D3(BJ) relaxations and vibrations, and single points in four functionals, in PySCF (15 atoms): 399 s on 8 vCPUs (AMD EPYC).", "search for a reaction's path, with the learned potential OrbMol-v2 (45 atoms): 4,655 s on 16 vCPUs (AMD EPYC).", "a saddle search in PySCF, with no result as it passed its time limit: 60,004 s on 32 vCPUs (Intel Xeon).", "ωB97X-D3(BJ) saddle search and vibrations, and single points in four functionals, in PySCF (45 atoms): 49,135 s on 60 vCPUs (Intel Xeon).", "ωB97X-D3(BJ) relaxation of a complex, its vibrations, and single points in four functionals, in PySCF (45 atoms): 33,606 s on 32 vCPUs (Intel Xeon).", "a repeat in ωB97X-V in PySCF, with no result as it passed its time limit: 60,004 s on 32 vCPUs (Intel Xeon).", "search for a reaction's path, with the learned potential OrbMol-v2 (45 atoms): 4,937 s on 32 vCPUs (AMD EPYC)."]}